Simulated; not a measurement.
{"material": "P6₃/mmc GaSe(0001) on P4/nmm CaHCl(001)", "family": "junctions of semiconductors and insulators", "design": {"substrate": "CaHCl", "film": "GaSe P6_3/mmc", "fit": 1}, "method": "One abrupt interface between two stoichiometric slabs in vacuum, at 0 K, with the film strained to the substrate. Indices are on the axes of each space group's standard setting. Each crystal was relaxed beforehand in r²SCAN+rVV10 in VASP. The learned potential PET-MAD ranked its faces and endings, and with D3 chose the arrangement, and but for magnetic metals and some other magnets set the film's thinning and inner displacements and each slab's far face, which DFT holds as they are. r²SCAN+rVV10 in our DFT code (PAW, 480 eV, dipole correction) relaxed up to 6 Å on each side of the interface, and the same atoms of each slab alone, for up to three pairs of endings. The values are those of the pair with the highest work of separation less the cost of its two cuts, which is the potential's less what the bare slabs gain in DFT. Band edges are those of the unstrained bulk crystals in HSE06, plus any spin–orbit shift from r²SCAN in VASP, lined up by the atoms' potentials in each slab's middle, and followed to the interface along any field there.", "check_against_measurements": {"summary": "The valence offsets were compared with published measurements on 103 pairs, whatever face was measured, and the conduction offsets on 40, many of them derived from measured gaps. They were 0.91 and 0.93 eV off (root mean square). Half of the valence offsets were within 0.38 eV, but 19 missed by over 1 eV, and the worst by 3.9 eV. Sorted afterwards, those with a face that is said to be made neutral by a partly filled plane, or with a warning of a field, did no better than predicting no change, and those with a gap of over 6 eV were about 1.2 eV off. The work and the dipole are unchecked. About a fifth of the library was added after this comparison: most of its magnets, ordered alloys and semimetals, every crystal of over 24 atoms, and those with Pr, Nd or a noble gas.", "properties": {"valence offset": {"bar": "missed, with a mean error in a change of 0.92 eV, against a bar of 0.35 and 1.76 for predicting no change", "least_change_taken_as_resolved": "0.95 eV"}, "conduction offset": {"bar": "missed, with a mean error in a change of 0.70 eV, against a bar of 0.35 and 1.42 for predicting no change", "least_change_taken_as_resolved": "0.95 eV"}}}, "warnings": ["Nothing tests how far the two crystals would react in time, or whether this interface could be grown. Other faces, endings or oxygen contents can give very different values."], "substrate": {"formula": "CaHCl", "space_group": "P4/nmm", "lattice_lengths_A": [3.808, 3.808, 6.808], "face": "(001)", "cells_in_the_ending": 1, "outer_planes_before_relaxing": "Cl, Ca at 1.1 Å, H₂ at 2.4 Å", "on_the_relaxed_bare_face": "each element's outermost atom lies at a depth of 0.0 Å for Cl, 1.1 Å for Ca and 2.5 Å for H", "hse06_gap_eV": 4.92, "r2scan_rvv10_gap_without_spin_orbit_coupling_eV": 4.17, "spin_orbit_coupling_included": false, "bare_ionisation_energy_eV": 7.11, "bare_electron_affinity_eV": 2.19}, "film": {"formula": "GaSe", "space_group": "P6_3/mmc", "lattice_lengths_A": [3.757, 3.757, 16.024], "face": "(0001)", "cells_in_the_ending": 1, "outer_planes_before_relaxing": "Se, Ga at 1.2 Å", "on_the_relaxed_bare_face": "each element's outermost atom lies at a depth of 0.0 Å for Se and 1.2 Å for Ga", "note": "The lattice lengths are the unstrained crystal's, and the bare levels the strained film's.", "hse06_gap_eV": 1.79, "r2scan_rvv10_gap_without_spin_orbit_coupling_eV": 1.41, "spin_orbit_coupling_included": true, "bare_ionisation_energy_eV": 5.42, "bare_electron_affinity_eV": 3.63}, "fit": "6 cells of GaSe(0001) on 5 of CaHCl(001), with [11-20] along [100], in 72.5 Å² and 162 atoms; the film is strained by +1.3% and −2.5% in the plane and +0.5% along its normal", "values": {"valence_offset_eV": 1.74, "conduction_offset_eV": -1.39, "work_of_separation_J_per_m2": 0.18, "shortest_distance_across_A": 3.53, "interface_dipole_eV": 0.05, "alignment": "straddling (type I), with the lower conduction edge in GaSe and the higher valence edge in GaSe"}, "standard_errors": {}, "definitions": {"valence_offset_eV": "The film's valence edge less the substrate's.", "conduction_offset_eV": "The film's conduction edge less the substrate's.", "work_of_separation_J_per_m2": "The energy to part the interface into two relaxed slabs, with the film still strained.", "shortest_distance_across_A": "The shortest distance between an atom of the substrate and one of the film.", "interface_dipole_eV": "How far joining raises the film's levels against the substrate's, from where a common vacuum level puts them."}, "search": ["the learned potential PET-MAD, with D3's dispersion, relaxed 32 placings, and has a work of separation of 0.22 J/m² for this one", "CaHCl ends, before relaxing and in one cell of its face, in Cl, Ca at 1.1 Å, H₂ at 2.4 Å", "GaSe ends, before relaxing and in one cell of its face, in Se, Ga at 1.2 Å"], "other_endings": [], "bonding": "shortest distance across 3.53 Å (Se–Cl, the film's atom first); contacts within 1.17 times their covalent radii and 0.7 Å of both atoms' shortest: none", "structure": {"cell_A": [[3.808, 0.0, 0.0], [0.0, 19.039, 0.0], [0.0, 0.0, 56.0]], "symbols": "Cl Ca H H Ca Cl Cl Ca H H Ca Cl Cl Ca H H Ca Cl Cl Ca H H Ca Cl Cl Ca H H Ca Cl Cl Ca H H Ca Cl Cl Ca H H Ca Cl Cl Ca H H Ca Cl Cl Ca H H Ca Cl Cl Ca H H Ca Cl Cl Ca H H Ca Cl Cl Ca H H Ca Cl Cl Ca H H Ca Cl Cl Ca H H Ca Cl Cl Ca H H Ca Cl Se Ga Ga Se Se Ga Ga Se Se Ga Ga Se Se Ga Ga Se Se Ga Ga Se Se Ga Ga Se Se Ga Ga Se Se Ga Ga Se Se Ga Ga Se Se Ga Ga Se Se Ga Ga Se Se Ga Ga Se Se Ga Ga Se Se Ga Ga Se Se Ga Ga Se Se Ga Ga Se Se Ga Ga Se Se Ga Ga Se", "substrate_atoms": 90, "positions_from_the_learned_potential_A": [[1.91, 0.01, 6.67], [0.0, 1.91, 7.81], [3.81, 0.0, 9.12], [1.9, 1.91, 9.12], [1.9, 0.0, 10.44], [0.0, 1.9, 11.49], [1.9, 0.0, 13.54], [0.0, 1.9, 14.6], [0.0, 0.0, 15.92], [1.9, 1.9, 15.92], [1.9, 0.0, 17.24], [0.0, 1.9, 18.3], [1.9, 0.0, 20.35], [3.8, 1.91, 21.42], [3.81, 0.01, 22.72], [1.89, 1.91, 22.72], [1.9, 0.01, 24.04], [3.77, 1.92, 25.13], [1.91, 3.81, 6.67], [0.0, 5.71, 7.81], [3.81, 3.81, 9.12], [1.9, 5.71, 9.12], [1.9, 3.81, 10.44], [0.0, 5.71, 11.49], [1.9, 3.81, 13.54], [0.0, 5.71, 14.6], [0.0, 3.81, 15.92], [1.9, 5.71, 15.92], [1.9, 3.81, 17.24], [0.0, 5.71, 18.3], [1.9, 3.81, 20.35], [0.0, 5.71, 21.42], [3.81, 3.81, 22.72], [1.9, 5.71, 22.72], [1.9, 3.82, 24.05], [0.01, 5.71, 25.14], [1.91, 7.62, 6.67], [0.0, 9.52, 7.81], [3.81, 7.62, 9.12], [1.9, 9.52, 9.12], [1.9, 7.62, 10.44], [0.0, 9.52, 11.49], [1.9, 7.62, 13.54], [0.0, 9.52, 14.6], [0.0, 7.62, 15.92], [1.9, 9.52, 15.92], [1.9, 7.62, 17.24], [0.0, 9.52, 18.3], [1.9, 7.62, 20.35], [0.0, 9.51, 21.42], [0.0, 7.61, 22.72], [1.91, 9.51, 22.72], [1.91, 7.61, 24.05], [0.03, 9.49, 25.13], [1.91, 11.43, 6.67], [0.0, 13.33, 7.81], [3.81, 11.42, 9.12], [1.9, 13.33, 9.12], [1.9, 11.43, 10.44], [0.0, 13.33, 11.49], [1.9, 11.42, 13.54], [0.0, 13.33, 14.6], [0.0, 11.42, 15.92], [1.9, 13.33, 15.92], [1.9, 11.42, 17.24], [0.0, 13.33, 18.3], [1.9, 11.42, 20.35], [3.8, 13.33, 21.42], [3.81, 11.41, 22.72], [1.89, 13.32, 22.73], [1.9, 11.41, 24.04], [3.76, 13.3, 25.14], [1.91, 15.24, 6.67], [0.0, 17.14, 7.81], [3.81, 15.23, 9.12], [1.9, 17.14, 9.12], [1.9, 15.23, 10.44], [0.0, 17.13, 11.49], [1.9, 15.23, 13.54], [0.0, 17.13, 14.6], [0.0, 15.23, 15.92], [1.9, 17.13, 15.92], [1.9, 15.23, 17.24], [0.0, 17.13, 18.3], [1.9, 15.23, 20.35], [0.0, 17.13, 21.43], [0.0, 15.22, 22.73], [1.91, 17.14, 22.72], [1.91, 15.23, 24.05], [0.05, 17.14, 25.11], [1.08, 13.75, 49.33], [2.98, 14.78, 48.16], [2.98, 14.78, 45.72], [1.08, 13.75, 44.56], [2.99, 14.78, 41.27], [1.08, 13.74, 40.1], [1.08, 13.74, 37.67], [2.98, 14.77, 36.5], [1.08, 13.75, 33.21], [2.98, 14.78, 32.06], [3.0, 14.78, 29.64], [1.1, 13.77, 28.46], [2.98, 10.58, 49.33], [1.08, 11.61, 48.16], [1.08, 11.61, 45.72], [2.98, 10.58, 44.56], [1.08, 11.6, 41.27], [2.99, 10.57, 40.1], [2.98, 10.57, 37.67], [1.08, 11.6, 36.5], [2.98, 10.58, 33.21], [1.07, 11.61, 32.05], [1.06, 11.62, 29.61], [2.96, 10.6, 28.43], [1.08, 7.41, 49.33], [2.98, 8.44, 48.16], [2.98, 8.44, 45.72], [1.08, 7.41, 44.56], [2.99, 8.43, 41.27], [1.08, 7.4, 40.1], [1.08, 7.39, 37.67], [2.98, 8.43, 36.5], [1.08, 7.4, 33.21], [2.98, 8.43, 32.04], [2.99, 8.44, 29.59], [1.09, 7.41, 28.41], [2.98, 4.23, 49.33], [1.08, 5.26, 48.16], [1.08, 5.26, 45.72], [2.98, 4.23, 44.56], [1.08, 5.26, 41.27], [2.99, 4.22, 40.1], [2.98, 4.22, 37.67], [1.08, 5.25, 36.5], [2.98, 4.23, 33.21], [1.08, 5.26, 32.04], [1.07, 5.26, 29.59], [2.97, 4.21, 28.42], [1.08, 1.06, 49.33], [2.98, 2.09, 48.16], [2.98, 2.09, 45.72], [1.08, 1.06, 44.56], [2.99, 2.08, 41.27], [1.08, 1.05, 40.1], [1.08, 1.05, 37.67], [2.98, 2.08, 36.5], [1.08, 1.06, 33.21], [2.98, 2.08, 32.04], [2.99, 2.07, 29.6], [1.09, 1.03, 28.43], [2.98, 16.92, 49.33], [1.08, 17.96, 48.16], [1.08, 17.96, 45.72], [2.98, 16.92, 44.56], [1.08, 17.95, 41.27], [2.99, 16.92, 40.1], [2.98, 16.91, 37.67], [1.08, 17.95, 36.5], [2.98, 16.92, 33.21], [1.08, 17.95, 32.06], [1.06, 17.94, 29.63], [2.96, 16.91, 28.47]], "relaxed_positions_A": [[1.91, 0.01, 6.67], [0.0, 1.91, 7.81], [3.81, 0.0, 9.12], [1.9, 1.91, 9.12], [1.9, 0.0, 10.44], [0.0, 1.9, 11.49], [1.9, 0.0, 13.54], [0.0, 1.9, 14.6], [0.0, 0.0, 15.92], [1.9, 1.9, 15.92], [1.9, 0.0, 17.24], [0.0, 1.9, 18.3], [1.9, 0.0, 20.35], [3.8, 1.91, 21.4], [3.81, 0.01, 22.7], [1.9, 1.91, 22.71], [1.91, 0.01, 24.0], [3.77, 1.92, 25.15], [1.91, 3.81, 6.67], [0.0, 5.71, 7.81], [3.81, 3.81, 9.12], [1.9, 5.71, 9.12], [1.9, 3.81, 10.44], [0.0, 5.71, 11.49], [1.9, 3.81, 13.54], [0.0, 5.71, 14.6], [0.0, 3.81, 15.92], [1.9, 5.71, 15.92], [1.9, 3.81, 17.24], [0.0, 5.71, 18.3], [1.9, 3.81, 20.35], [0.0, 5.71, 21.4], [3.8, 3.81, 22.71], [1.91, 5.71, 22.71], [1.9, 3.81, 24.02], [0.01, 5.72, 25.15], [1.91, 7.62, 6.67], [0.0, 9.52, 7.81], [3.81, 7.62, 9.12], [1.9, 9.52, 9.12], [1.9, 7.62, 10.44], [0.0, 9.52, 11.49], [1.9, 7.62, 13.54], [0.0, 9.52, 14.6], [0.0, 7.62, 15.92], [1.9, 9.52, 15.92], [1.9, 7.62, 17.24], [0.0, 9.52, 18.3], [1.9, 7.62, 20.35], [0.0, 9.51, 21.4], [0.0, 7.61, 22.71], [1.91, 9.51, 22.71], [1.91, 7.61, 24.02], [0.03, 9.5, 25.14], [1.91, 11.43, 6.67], [0.0, 13.33, 7.81], [3.81, 11.42, 9.12], [1.9, 13.33, 9.12], [1.9, 11.43, 10.44], [0.0, 13.33, 11.49], [1.9, 11.42, 13.54], [0.0, 13.33, 14.6], [0.0, 11.42, 15.92], [1.9, 13.33, 15.92], [1.9, 11.42, 17.24], [0.0, 13.33, 18.3], [1.9, 11.42, 20.35], [3.8, 13.32, 21.4], [3.8, 11.42, 22.71], [1.89, 13.32, 22.7], [1.9, 11.41, 24.01], [3.76, 13.31, 25.13], [1.91, 15.24, 6.67], [0.0, 17.14, 7.81], [3.81, 15.23, 9.12], [1.9, 17.14, 9.12], [1.9, 15.23, 10.44], [0.0, 17.13, 11.49], [1.9, 15.23, 13.54], [0.0, 17.13, 14.6], [0.0, 15.23, 15.92], [1.9, 17.13, 15.92], [1.9, 15.23, 17.24], [0.0, 17.13, 18.3], [1.9, 15.23, 20.35], [0.0, 17.14, 21.4], [-0.0, 15.23, 22.7], [1.92, 17.14, 22.7], [1.9, 15.23, 24.0], [0.05, 17.14, 25.11], [1.08, 13.75, 49.37], [2.98, 14.79, 48.2], [2.98, 14.79, 45.76], [1.08, 13.75, 44.6], [2.99, 14.78, 41.31], [1.08, 13.74, 40.14], [1.08, 13.74, 37.71], [2.98, 14.77, 36.54], [1.08, 13.75, 33.26], [2.98, 14.78, 32.1], [2.99, 14.78, 29.68], [1.1, 13.77, 28.51], [2.98, 10.58, 49.37], [1.08, 11.61, 48.2], [1.08, 11.61, 45.76], [2.98, 10.58, 44.6], [1.08, 11.6, 41.31], [2.99, 10.57, 40.14], [2.98, 10.57, 37.71], [1.08, 11.6, 36.54], [2.98, 10.58, 33.26], [1.08, 11.61, 32.09], [1.07, 11.62, 29.67], [2.97, 10.6, 28.49], [1.08, 7.41, 49.37], [2.98, 8.44, 48.2], [2.98, 8.44, 45.76], [1.08, 7.41, 44.6], [2.99, 8.43, 41.31], [1.08, 7.4, 40.14], [1.08, 7.4, 37.71], [2.98, 8.43, 36.54], [1.08, 7.4, 33.26], [2.98, 8.44, 32.08], [2.99, 8.44, 29.64], [1.09, 7.41, 28.47], [2.98, 4.23, 49.37], [1.08, 5.27, 48.2], [1.08, 5.27, 45.76], [2.98, 4.23, 44.6], [1.08, 5.26, 41.31], [2.99, 4.23, 40.14], [2.98, 4.22, 37.71], [1.08, 5.26, 36.54], [2.98, 4.23, 33.26], [1.08, 5.26, 32.08], [1.07, 5.26, 29.64], [2.97, 4.22, 28.47], [1.08, 1.06, 49.37], [2.98, 2.09, 48.2], [2.98, 2.09, 45.76], [1.08, 1.06, 44.6], [2.99, 2.08, 41.31], [1.08, 1.05, 40.14], [1.08, 1.05, 37.71], [2.98, 2.08, 36.54], [1.08, 1.06, 33.26], [2.98, 2.09, 32.09], [2.99, 2.08, 29.65], [1.09, 1.04, 28.49], [2.98, 16.93, 49.37], [1.08, 17.96, 48.2], [1.08, 17.96, 45.76], [2.98, 16.93, 44.6], [1.08, 17.95, 41.31], [2.99, 16.92, 40.14], [2.98, 16.92, 37.71], [1.08, 17.95, 36.54], [2.98, 16.92, 33.26], [1.08, 17.95, 32.1], [1.07, 17.95, 29.68], [2.97, 16.92, 28.52]], "largest_force_eV_per_A": 0.02}, "run_times": ["structure search with the learned potential PET-MAD and D3 (162 atoms): 271 s on 16 vCPUs (AMD EPYC).", "r²SCAN+rVV10 potentials and edges of a bulk crystal in our DFT code, 2 runs (6 to 8 atoms): 4 to 7 s each on 16 vCPUs (AMD EPYC, Intel Xeon).", "HSE06 band edges of a bulk crystal in our DFT code, 2 runs (6 to 8 atoms): 6 to 7 s each on 16 vCPUs (AMD EPYC).", "r²SCAN+rVV10 relaxation of a slab in our DFT code, 3 runs (72 to 162 atoms): 37 to 389 s each on 16 vCPUs (AMD EPYC).", "r²SCAN+rVV10 single point of a slab in our DFT code, 3 runs (72 to 162 atoms): 51 to 293 s each on 16 vCPUs (AMD EPYC, Intel Xeon)."]}